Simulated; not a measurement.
{"material": "Pn-3m SiC₂N₄(100) on P2₁/c Ag₂SiS₃(001)", "family": "junctions of semiconductors and insulators", "design": {"substrate": "Ag2SiS3", "film": "SiC2N4", "fit": 1}, "method": "One abrupt interface between two stoichiometric slabs in vacuum, at 0 K, with the film strained to the substrate. Indices are on the axes of each space group's standard setting. Each crystal was relaxed beforehand in r²SCAN+rVV10 in VASP. The learned potential PET-MAD ranked its faces and endings, and with D3 chose the arrangement, and but for magnetic metals and some other magnets set the film's thinning and inner displacements and each slab's far face, which DFT holds as they are. r²SCAN+rVV10 in our DFT code (PAW, 480 eV, dipole correction) relaxed up to 6 Å on each side of the interface, and the same atoms of each slab alone, for up to three pairs of endings. The values are those of the pair with the highest work of separation less the cost of its two cuts, which is the potential's less what the bare slabs gain in DFT. Band edges are those of the unstrained bulk crystals in HSE06, plus any spin–orbit shift from r²SCAN in VASP, lined up by the atoms' potentials in each slab's middle, and followed to the interface along any field there.", "check_against_measurements": {"summary": "The valence offsets were compared with published measurements on 103 pairs, whatever face was measured, and the conduction offsets on 40, many of them derived from measured gaps. They were 0.91 and 0.93 eV off (root mean square). Half of the valence offsets were within 0.38 eV, but 19 missed by over 1 eV, and the worst by 3.9 eV. Sorted afterwards, those with a face that is said to be made neutral by a partly filled plane, or with a warning of a field, did no better than predicting no change, and those with a gap of over 6 eV were about 1.2 eV off. The work and the dipole are unchecked. About a fifth of the library was added after this comparison: most of its magnets, ordered alloys and semimetals, every crystal of over 24 atoms, and those with Pr, Nd or a noble gas.", "properties": {"valence offset": {"bar": "missed, with a mean error in a change of 0.92 eV, against a bar of 0.35 and 1.76 for predicting no change", "least_change_taken_as_resolved": "0.95 eV"}, "conduction offset": {"bar": "missed, with a mean error in a change of 0.70 eV, against a bar of 0.35 and 1.42 for predicting no change", "least_change_taken_as_resolved": "0.95 eV"}}}, "warnings": ["Nothing tests how far the two crystals would react in time, or whether this interface could be grown. Other faces, endings or oxygen contents can give very different values."], "caution": "Some of these results are doubtful; see the notes after them.", "substrate": {"formula": "Ag2SiS3", "space_group": "P2_1/c", "lattice_lengths_A": [6.587, 6.612, 13.043], "face": "(001)", "cells_in_the_ending": 1, "outer_planes_before_relaxing": "Ag, S₂ at 1.1 Å, Ag at 1.6 Å, Si₂S at 2.8 Å (the cut goes through a plane of Ag₂, and leaves it partly filled, with Ag)", "on_the_relaxed_bare_face": "each element's outermost atom lies at a depth of 0.0 Å for Ag, 0.2 Å for S and 2.0 Å for Si", "hse06_gap_eV": 2.51, "r2scan_rvv10_gap_without_spin_orbit_coupling_eV": 1.82, "spin_orbit_coupling_included": true, "bare_ionisation_energy_eV": 6.14, "bare_electron_affinity_eV": 3.63}, "film": {"formula": "SiC2N4", "space_group": "Pn-3m", "lattice_lengths_A": [6.639, 6.639, 6.639], "face": "(100)", "cells_in_the_ending": 1, "outer_planes_before_relaxing": "N, C at 0.7 Å, N at 1.4 Å, Si at 2.4 Å (the cut goes through a plane of N₂, and leaves it partly filled, with N)", "on_the_relaxed_bare_face": "each element's outermost atom lies at a depth of 0.0 Å for N, 0.1 Å for C and 1.0 Å for Si", "note": "The lattice lengths are the unstrained crystal's, and the bare levels the strained film's.", "hse06_gap_eV": 5.56, "r2scan_rvv10_gap_without_spin_orbit_coupling_eV": 4.79, "spin_orbit_coupling_included": false, "bare_ionisation_energy_eV": 8.99, "bare_electron_affinity_eV": 3.42}, "fit": "1 cell of SiC₂N₄(100) on 1 of Ag₂SiS₃(001), with [001] along [100], in 43.6 Å² and 90 atoms; the film is strained by −0.4% and −0.8% in the plane and −0.7% along its normal", "values": {"valence_offset_eV": -1.35, "conduction_offset_eV": 1.7, "work_of_separation_J_per_m2": 0.36, "shortest_distance_across_A": 2.23, "interface_dipole_eV": 1.5, "alignment": "straddling (type I), with the lower conduction edge in Ag₂SiS₃ and the higher valence edge in Ag₂SiS₃"}, "standard_errors": {"work_of_separation_J_per_m2": 0.08, "valence_offset_eV": 0.83, "conduction_offset_eV": 0.83, "interface_dipole_eV": 0.82, "shortest_distance_across_A": 0.03}, "definitions": {"valence_offset_eV": "The film's valence edge less the substrate's.", "conduction_offset_eV": "The film's conduction edge less the substrate's.", "work_of_separation_J_per_m2": "The energy to part the interface into two relaxed slabs, with the film still strained.", "shortest_distance_across_A": "The shortest distance between an atom of the substrate and one of the film.", "interface_dipole_eV": "How far joining raises the film's levels against the substrate's, from where a common vacuum level puts them.", "standard_errors": "Rough allowances for tied endings, a field in a slab, charge in r²SCAN's bands or a semimetal's gap on the k-mesh. They aren't statistical, and leave out the method's own error."}, "search": ["the learned potential PET-MAD, with D3's dispersion, relaxed 64 placings of 2 pairs of endings, and has a work of separation of 0.31 J/m² for this one", "Ag₂SiS₃ ends, before relaxing and in one cell of its face, in Ag, S₂ at 1.1 Å, Ag at 1.6 Å, Si₂S at 2.8 Å (the cut goes through a plane of Ag₂, and leaves it partly filled, with Ag)", "SiC₂N₄ ends, before relaxing and in one cell of its face, in N, C at 0.7 Å, N at 1.4 Å, Si at 2.4 Å (the cut goes through a plane of N₂, and leaves it partly filled, with N)"], "other_endings": ["in the same DFT with Ag₂SiS₃ ending in Ag, S₂ at 1.2 Å, Ag at 1.7 Å, Si₂S at 2.8 Å (the cut goes through a plane of Ag₂, and leaves it partly filled, with Ag), which ranks 0.15 J/m² behind: valence offset −3.02 eV, conduction offset +0.04 eV, dipole −0.15 eV and work of separation 0.21 J/m², with a bare ionisation energy of 6.12 eV for Ag₂SiS₃ and N–Ag nearest across (its joined cell's furthest atom, of N, moved 2.42 Å; less sure, for a rearranged joined cell and a rearranged bare slab)", "another pair of endings ties with the first, in this ranking or in the potential's alone, so its values could have come first"], "bonding": "shortest distance across 2.23 Å (N–Ag, the film's atom first); contacts within 1.17 times their covalent radii and 0.7 Å of both atoms' shortest: N–Ag 2.3 per nm² at 2.23 Å, Si–Ag 2.3 per nm² at 2.55 Å", "structure": {"cell_A": [[6.587, 0.0, 0.0], [0.0, 6.612, 0.0], [0.0, 0.0, 56.0]], "symbols": "Ag S S Ag S Si Si S Ag S S Ag Ag S S Ag S Si Si S Ag S S Ag Ag S S Ag S Si Si S Ag S S Ag Ag S S Ag S Si Si S Ag S S Ag N C N Si N N C C N N Si N N C C N N Si N N C C N N Si N N C C N N Si N N C C N N Si N C N", "substrate_atoms": 48, "positions_from_the_learned_potential_A": [[4.3, 3.22, 7.46], [6.16, 1.69, 7.62], [2.57, 4.85, 7.6], [0.42, 3.92, 8.46], [3.1, 1.19, 9.25], [5.28, 1.07, 9.42], [3.23, 5.64, 9.42], [5.39, 5.54, 9.69], [1.72, 2.58, 10.84], [5.9, 2.01, 11.19], [2.27, 5.0, 11.17], [4.2, 3.53, 12.33], [0.81, 0.22, 12.36], [2.74, 1.68, 13.46], [5.68, 5.32, 13.51], [3.27, 5.88, 13.99], [6.18, 2.18, 14.95], [1.76, 2.28, 15.21], [6.29, 4.33, 15.25], [1.87, 4.44, 15.51], [4.78, 0.73, 16.47], [2.37, 1.29, 16.95], [5.31, 4.94, 17.0], [0.66, 6.39, 18.09], [3.86, 3.08, 18.13], [5.79, 1.63, 19.22], [2.14, 4.6, 19.27], [6.32, 4.04, 19.75], [2.65, 1.13, 20.71], [4.81, 1.03, 20.97], [2.76, 5.59, 21.01], [4.92, 5.48, 21.27], [1.24, 2.57, 22.23], [5.42, 2.01, 22.71], [1.77, 4.98, 22.76], [3.71, 3.53, 23.86], [0.32, 0.22, 23.89], [2.24, 1.69, 24.99], [5.22, 5.29, 24.99], [2.85, 5.93, 25.5], [5.73, 2.22, 26.52], [1.3, 2.31, 26.78], [5.82, 4.37, 26.79], [1.4, 4.48, 26.95], [4.26, 0.67, 27.87], [1.97, 1.45, 28.54], [4.84, 4.97, 28.52], [0.38, 6.28, 29.08], [3.01, 2.07, 48.54], [3.17, 0.95, 48.21], [3.42, 6.33, 47.83], [2.37, 5.52, 46.91], [2.67, 4.15, 46.08], [0.82, 6.05, 46.65], [3.34, 3.19, 45.74], [6.45, 6.3, 45.95], [3.92, 2.23, 45.33], [5.48, 6.53, 45.29], [4.7, 1.1, 44.34], [3.51, 0.32, 43.46], [5.9, 1.9, 43.47], [3.04, 6.07, 42.75], [6.34, 2.77, 42.75], [2.58, 5.2, 42.04], [0.19, 3.62, 42.01], [1.4, 4.42, 41.1], [2.2, 3.24, 40.17], [0.61, 5.62, 40.18], [3.05, 2.77, 39.45], [6.34, 6.07, 39.45], [3.9, 2.31, 38.73], [5.5, 6.53, 38.72], [4.69, 1.11, 37.8], [3.51, 0.32, 36.87], [5.9, 1.9, 36.88], [3.04, 6.07, 36.16], [6.34, 2.77, 36.16], [2.58, 5.2, 35.45], [0.19, 3.62, 35.42], [1.36, 4.47, 34.58], [2.16, 3.4, 33.51], [0.47, 5.63, 33.7], [3.16, 3.2, 32.89], [6.3, 6.45, 33.32], [4.16, 3.03, 32.2], [5.43, 0.66, 32.97], [5.52, 2.08, 32.12], [0.23, 2.46, 31.23], [0.56, 3.65, 30.86], [0.96, 4.71, 30.58]], "relaxed_positions_A": [[4.3, 3.22, 7.46], [6.16, 1.69, 7.62], [2.57, 4.85, 7.6], [0.42, 3.92, 8.46], [3.1, 1.19, 9.25], [5.28, 1.07, 9.42], [3.23, 5.64, 9.42], [5.39, 5.54, 9.69], [1.72, 2.58, 10.84], [5.9, 2.01, 11.19], [2.27, 5.0, 11.17], [4.2, 3.53, 12.33], [0.81, 0.22, 12.36], [2.74, 1.68, 13.46], [5.68, 5.32, 13.51], [3.27, 5.88, 13.99], [6.18, 2.18, 14.95], [1.76, 2.28, 15.21], [6.29, 4.33, 15.25], [1.87, 4.44, 15.51], [4.78, 0.73, 16.47], [2.37, 1.29, 16.95], [5.31, 4.94, 17.0], [0.66, 6.39, 18.09], [3.86, 3.08, 18.13], [5.79, 1.63, 19.22], [2.14, 4.6, 19.27], [6.32, 4.04, 19.75], [2.65, 1.13, 20.71], [4.81, 1.03, 20.97], [2.76, 5.59, 21.01], [4.92, 5.48, 21.27], [1.24, 2.57, 22.23], [5.42, 2.01, 22.71], [1.77, 4.98, 22.76], [3.71, 3.53, 23.86], [0.32, 0.22, 23.89], [2.09, 1.83, 25.06], [5.05, 5.44, 25.01], [2.67, 6.03, 25.51], [5.52, 2.35, 26.55], [1.08, 2.44, 26.81], [5.61, 4.52, 26.81], [1.21, 4.62, 27.0], [4.07, 0.83, 27.92], [1.75, 1.52, 28.57], [4.64, 5.11, 28.56], [0.2, 6.39, 29.22], [4.37, 1.35, 47.53], [4.53, 0.23, 47.2], [4.79, 5.62, 46.81], [3.73, 4.81, 45.9], [4.04, 3.43, 45.06], [2.19, 5.34, 45.64], [4.7, 2.47, 44.73], [7.82, 5.58, 44.94], [5.28, 1.51, 44.32], [6.85, 5.81, 44.28], [6.07, 0.38, 43.33], [4.88, -0.4, 42.45], [7.26, 1.18, 42.46], [4.41, 5.35, 41.74], [7.71, 2.05, 41.74], [3.95, 4.49, 41.03], [1.56, 2.9, 41.0], [2.76, 3.7, 40.09], [3.57, 2.52, 39.16], [1.97, 4.9, 39.16], [4.42, 2.05, 38.44], [7.71, 5.35, 38.43], [5.27, 1.59, 37.71], [6.86, 5.82, 37.71], [6.06, 0.39, 36.79], [4.88, -0.4, 35.86], [7.26, 1.18, 35.87], [4.41, 5.35, 35.15], [7.71, 2.05, 35.15], [3.95, 4.49, 34.44], [1.56, 2.9, 34.41], [2.57, 3.98, 33.59], [3.15, 3.22, 32.18], [1.64, 5.35, 33.24], [3.72, 2.3, 31.68], [7.31, 5.96, 32.76], [4.27, 1.34, 31.14], [6.36, -0.01, 32.37], [5.97, 1.15, 31.21], [0.25, 2.53, 31.35], [0.57, 3.58, 30.75], [0.96, 4.6, 30.29]], "largest_force_eV_per_A": 0.069}, "notes_on_the_results": {"warnings": ["Ag₂SiS₃'s bare levels, and so the dipole, are those of its partly filled plane, and may be far from a real surface's. So may the line-up, where the crystals hardly bond.", "SiC₂N₄'s bare levels, and so the dipole, are those of its partly filled plane, and may be far from a real surface's. So may the line-up, where the crystals hardly bond.", "The joined cell has rearranged, moving an atom of N in SiC₂N₄ by 3.1 Å, and another search could end elsewhere.", "Alone, the slab of SiC₂N₄ has rearranged, moving an atom of N by 2.7 Å. Its bare levels are that slab's, and the work is measured against it.", "In the joined cell, through much of the slab of SiC₂N₄, some distances between neighbours have changed by about 1.0 Å beyond any strain, so it may no longer have the structure that is named."]}, "run_times": ["structure search with the learned potential PET-MAD and D3 (90 atoms): 526 s on 16 vCPUs (AMD EPYC).", "r²SCAN+rVV10 potentials and edges of a bulk crystal in our DFT code, 2 runs (14 to 24 atoms): 5 to 13 s each on 16 vCPUs (AMD EPYC).", "HSE06 band edges of a bulk crystal in our DFT code (24 atoms): 30 s on 60 vCPUs (AMD EPYC).", "HSE06 band edges of a bulk crystal in our DFT code (14 atoms): 7 s on 16 vCPUs (AMD EPYC).", "r²SCAN+rVV10 relaxation of a slab in our DFT code, 7 runs (42 to 90 atoms): 53 to 1,133 s each on 16 vCPUs (AMD EPYC, Intel Xeon).", "r²SCAN+rVV10 single point of a slab in our DFT code, 5 runs (42 to 90 atoms): 14 to 137 s each on 16 vCPUs (AMD EPYC, Intel Xeon)."]}